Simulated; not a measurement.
{"series": "Adsorption of the chlorosilanes on bare hexagonal La₂O₃(0001), beyond DFT", "what_changes": "the number of Cl", "about": "These values are gathered from the members' own records, and the series may have further members that aren't given here. A pair of members is compared in the methods that have both. The methods disagree on it if two put it in opposite orders, each by more than any stated margin, and it's otherwise too close to tell if one is within that margin. Signs are counted likewise. A percentage is null where the mean size is within the margin. Agreement between methods doesn't show that they're right.", "quantities": [{"quantity": "adsorption energy, in eV", "methods_and_checks": ["Plane-wave PAW DFT, with one adsorbate in a periodic slab's cell. A learned potential proposed the poses, r²SCAN+rVV10 relaxed the best, and the other functionals took its lowest structure, which they relaxed again on metals and left as it was elsewhere, so another form may be lower in them. Each value is for the lowest structure found in which the adsorbate stays whole, counted from the clean slab and the free adsorbate, and is negative for binding. A member that reacted in every start, or in effect in its lowest structure, is missing. Reactions weren't searched for and no barrier was calculated, so a member with no remark on a lower product may be only metastable too. Members can also differ in their cell, as each one's coverage shows, and unlike surfaces in their slab's thickness and in how fully they're ended. The methods beyond DFT are single points on r²SCAN+rVV10's structures. The RPA takes the whole slab and PBEsol's orbitals, and rSE adds renormalised single excitations. A CCSD(T)-corrected value is RPA+rSE's on the slab, or failing that r²SCAN+rVV10's, plus CCSD(T)'s difference from it on a capped cluster."], "members": [{"member": "SiH4", "note": "0.8 per nm²; Si bonded to the surface's O at 1.81 Å; in r²SCAN+rVV10 its class is unchecked against measurements; in RPA+rSE its class is unchecked against measurements", "RPA+rSE": -0.41, "RPA": -0.37, "r²SCAN+rVV10": -0.57, "rev-vdW-DF2": -0.35, "RPBE-D3": -0.16, "HSE06-D3": -0.8, "ωB97M-V": -0.56}, {"member": "SiCl4", "note": "0.8 per nm²; Si bonded to the surface's O at 1.68 Å; the search also met a lower product of a reaction, at -2.82 eV in r²SCAN+rVV10; in r²SCAN+rVV10 its class is unchecked against measurements; in RPA+rSE its class is unchecked against measurements", "RPA+rSE": -1.49, "RPA": -1.51, "r²SCAN+rVV10": -1.75, "rev-vdW-DF2": -1.45, "RPBE-D3": -1.15, "HSE06-D3": -2.22, "ωB97M-V": -1.76}], "agreement": {"margin": 0.05, "all methods": {"on_each_member's_sign": {"agree": 2, "disagree": 0}, "on_each_pair's_order": {"agree": 1, "disagree": 0}}, "RPA against RPA+rSE": {"on_each_member's_sign": {"agree": 2, "disagree": 0}, "on_each_pair's_order": {"agree": 1, "disagree": 0}, "mean_difference": 0.01, "mean_absolute_difference_as_percent_of_the_mean_size": 3.2, "mean_absolute_difference_in_changes_between_members_as_percent_of_their_mean_size": 5.6}, "r²SCAN+rVV10 against RPA+rSE": {"on_each_member's_sign": {"agree": 2, "disagree": 0}, "on_each_pair's_order": {"agree": 1, "disagree": 0}, "mean_difference": -0.21, "mean_absolute_difference_as_percent_of_the_mean_size": 22.1, "mean_absolute_difference_in_changes_between_members_as_percent_of_their_mean_size": 9.3}, "rev-vdW-DF2 against RPA+rSE": {"on_each_member's_sign": {"agree": 2, "disagree": 0}, "on_each_pair's_order": {"agree": 1, "disagree": 0}, "mean_difference": 0.05, "mean_absolute_difference_as_percent_of_the_mean_size": 5.3, "mean_absolute_difference_in_changes_between_members_as_percent_of_their_mean_size": 1.9}, "RPBE-D3 against RPA+rSE": {"on_each_member's_sign": {"agree": 2, "disagree": 0}, "on_each_pair's_order": {"agree": 1, "disagree": 0}, "mean_difference": 0.295, "mean_absolute_difference_as_percent_of_the_mean_size": 31.1, "mean_absolute_difference_in_changes_between_members_as_percent_of_their_mean_size": 8.3}, "HSE06-D3 against RPA+rSE": {"on_each_member's_sign": {"agree": 2, "disagree": 0}, "on_each_pair's_order": {"agree": 1, "disagree": 0}, "mean_difference": -0.56, "mean_absolute_difference_as_percent_of_the_mean_size": 58.9, "mean_absolute_difference_in_changes_between_members_as_percent_of_their_mean_size": 31.5}, "ωB97M-V against RPA+rSE": {"on_each_member's_sign": {"agree": 2, "disagree": 0}, "on_each_pair's_order": {"agree": 1, "disagree": 0}, "mean_difference": -0.21, "mean_absolute_difference_as_percent_of_the_mean_size": 22.1, "mean_absolute_difference_in_changes_between_members_as_percent_of_their_mean_size": 11.1}}}]}